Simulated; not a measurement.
{"series": "Selective deposition: HfCl₄ [hafnium tetrachloride] on a layer of pyridine on each surface", "what_changes": "the surface", "about": "These values are gathered from the members' own records, and the series may have further members that aren't given here. A pair of members is compared in the methods that have both. The methods disagree on it if two put it in opposite orders, each by more than any stated margin, and it's otherwise too close to tell if one is within that margin. Signs are counted likewise. A percentage is null where the mean size is within the margin. Agreement between methods doesn't show that they're right.", "quantities": [{"quantity": "the whole precursor's adsorption energy on the full layer, in eV", "methods_and_checks": ["Plane-wave PAW DFT on slabs in the DFT code. Learned potentials proposed the structures, r²SCAN+rVV10 converged them, and any other method is a single point on those. Energies have no zero-point terms. Each member has the fastest of its searched reactions, by transition-state theory at 250 °C and 10 Pa, so the sort can change along the series. A product can fall back until its by-product leaves, or until a further step uses it up, which is assumed to take a second. An H atom that splits off an arriving molecule on a metal is assumed not to return. The layer is one packing in a small periodic cell, on an ideal slab, and a missing molecule repeats in every cell. A real layer has a range of gaps, and boundaries and dirt, and can spread aside to make room. A co-reactant can also change it, as by hydrolysing a silane's remaining ligands. So these numbers don't say whether a real film grows. No barrier in a layer has been checked against a measurement. Forty cases on layers were searched again, from another seed and with twice the effort. In r²SCAN+rVV10, 76 bound states moved by 0.06 eV on average (5% of the binding), and three were lower by 0.2 to 0.9 eV. 126 reactions' tops moved by 0.15 eV (13% of their mean distance from the gas's level): 12 were lower by 0.2 to 1.3 eV, and 14 higher by 0.2 to 1.0. So the fastest rate at 250 °C moved over a hundredfold on 17 of 75 faces. Both searches share their potentials and their rules for sites, and can miss the same path. These are calculated steps on ideal slabs, and no forecast of whether or where a film grows, even where the methods agree. A rule that we built on such steps called 22 of 50 published cases of selective deposition rightly (44%), where always saying “no selectivity” gets 25."], "members": [{"member": "a disordered RuO₂ layer on Ru(0001), with 3.8 OH per nm² (a model of ruthenium's native oxide)", "r²SCAN+rVV10": -2.95, "rev-vdW-DF2": -2.5, "optB88-vdW": -2.78}, {"member": "amorphous MoO₃ with 4.1 OH per nm² (a model of molybdenum's native oxide)", "r²SCAN+rVV10": -2.01, "rev-vdW-DF2": -1.83, "optB88-vdW": -2.06, "HSE06-D3(BJ)": -2.21}, {"member": "bare C54-TiSi₂(001)", "r²SCAN+rVV10": -0.64, "rev-vdW-DF2": -0.53, "optB88-vdW": -0.74}, {"member": "bare Cu(111)", "r²SCAN+rVV10": -0.38, "rev-vdW-DF2": -0.34, "optB88-vdW": -0.5}, {"member": "bare Mo(110)", "r²SCAN+rVV10": -0.48, "rev-vdW-DF2": -0.3, "optB88-vdW": -0.48}, {"member": "bare Pt(111)", "r²SCAN+rVV10": -0.6, "rev-vdW-DF2": -0.41, "optB88-vdW": -0.61}, {"member": "bare Ru(0001)", "r²SCAN+rVV10": -0.36, "rev-vdW-DF2": -0.33, "optB88-vdW": -0.48}, {"member": "bare W(110)", "r²SCAN+rVV10": -1.07, "rev-vdW-DF2": -0.75, "optB88-vdW": -0.83}, {"member": "bare cubic TaN(100), distorted", "note": "Our TaN(100) has only three planes, which may be too few. ", "r²SCAN+rVV10": -0.36, "rev-vdW-DF2": -0.34, "optB88-vdW": -0.49}]}, {"quantity": "the energy of the fastest reaction's top on the full layer, from the reactants, in eV", "methods_and_checks": ["Plane-wave PAW DFT on slabs in the DFT code. Learned potentials proposed the structures, r²SCAN+rVV10 converged them, and any other method is a single point on those. Energies have no zero-point terms. Each member has the fastest of its searched reactions, by transition-state theory at 250 °C and 10 Pa, so the sort can change along the series. A product can fall back until its by-product leaves, or until a further step uses it up, which is assumed to take a second. An H atom that splits off an arriving molecule on a metal is assumed not to return. The layer is one packing in a small periodic cell, on an ideal slab, and a missing molecule repeats in every cell. A real layer has a range of gaps, and boundaries and dirt, and can spread aside to make room. A co-reactant can also change it, as by hydrolysing a silane's remaining ligands. So these numbers don't say whether a real film grows. No barrier in a layer has been checked against a measurement. Forty cases on layers were searched again, from another seed and with twice the effort. In r²SCAN+rVV10, 76 bound states moved by 0.06 eV on average (5% of the binding), and three were lower by 0.2 to 0.9 eV. 126 reactions' tops moved by 0.15 eV (13% of their mean distance from the gas's level): 12 were lower by 0.2 to 1.3 eV, and 14 higher by 0.2 to 1.0. So the fastest rate at 250 °C moved over a hundredfold on 17 of 75 faces. Both searches share their potentials and their rules for sites, and can miss the same path. These are calculated steps on ideal slabs, and no forecast of whether or where a film grows, even where the methods agree. A rule that we built on such steps called 22 of 50 published cases of selective deposition rightly (44%), where always saying “no selectivity” gets 25."], "members": [{"member": "a disordered RuO₂ layer on Ru(0001), with 3.8 OH per nm² (a model of ruthenium's native oxide)", "note": "HfCl₄ → HfCl₃* + Cl*. It's taken to have no barrier, which DFT didn't test."}, {"member": "amorphous MoO₃ with 4.1 OH per nm² (a model of molybdenum's native oxide)", "note": "O–H* + HfCl₄ → O–HfCl₃* + HCl. Its top is a constrained structure, and no saddle. Somewhere on its path other bonds changed too, or an inhibitor was pushed up.", "r²SCAN+rVV10": -1.19, "rev-vdW-DF2": -1.06, "optB88-vdW": -1.33, "HSE06-D3(BJ)": -1.01}, {"member": "bare C54-TiSi₂(001)", "note": "The products of scission of its Hf–Cl bond didn't keep their bonds as DFT relaxed them. The products of an attack at the N that anchors the inhibitor, with a ligand going to the face's Si didn't keep their bonds as DFT relaxed them."}, {"member": "bare Cu(111)", "note": "HfCl₄ → HfCl₃* + Cl*. Somewhere on its path inhibitors have moved across the face, with no barrier calculated for that.", "r²SCAN+rVV10": 0.48, "rev-vdW-DF2": 0.82, "optB88-vdW": 0.66}, {"member": "bare Mo(110)", "note": "[C₅H₄N]* + HfCl₄ → Cl* + [C₅H₄N]HfCl₃*, where the inhibitor's group is in square brackets.", "r²SCAN+rVV10": 0.18, "rev-vdW-DF2": 0.49, "optB88-vdW": 0.61}, {"member": "bare Pt(111)", "note": "HfCl₄ → HfCl₃* + Cl*. Somewhere on its path inhibitors have moved across the face, with no barrier calculated for that.", "r²SCAN+rVV10": 0.92, "rev-vdW-DF2": 1.36, "optB88-vdW": 1.23}, {"member": "bare Ru(0001)", "note": "HfCl₄ → HfCl₃* + Cl*.", "r²SCAN+rVV10": 1.33, "rev-vdW-DF2": 1.54, "optB88-vdW": 1.48}, {"member": "bare W(110)", "note": "HfCl₄ → HfCl₃* + Cl*. Somewhere on its path inhibitors have moved across the face, with no barrier calculated for that.", "r²SCAN+rVV10": 0.18, "rev-vdW-DF2": 0.6, "optB88-vdW": 0.6}, {"member": "bare cubic TaN(100), distorted", "note": "HfCl₄ → HfCl₃* + Cl*. Its top is a constrained structure, and no saddle. Somewhere on its path other bonds changed too, or an inhibitor was pushed up. Our TaN(100) has only three planes, which may be too few. ", "r²SCAN+rVV10": 1.86, "rev-vdW-DF2": 2.2, "optB88-vdW": 1.97}]}, {"quantity": "the whole precursor's adsorption energy on the layer with one molecule missing, in eV", "methods_and_checks": ["Plane-wave PAW DFT on slabs in the DFT code. Learned potentials proposed the structures, r²SCAN+rVV10 converged them, and any other method is a single point on those. Energies have no zero-point terms. Each member has the fastest of its searched reactions, by transition-state theory at 250 °C and 10 Pa, so the sort can change along the series. A product can fall back until its by-product leaves, or until a further step uses it up, which is assumed to take a second. An H atom that splits off an arriving molecule on a metal is assumed not to return. The layer is one packing in a small periodic cell, on an ideal slab, and a missing molecule repeats in every cell. A real layer has a range of gaps, and boundaries and dirt, and can spread aside to make room. A co-reactant can also change it, as by hydrolysing a silane's remaining ligands. So these numbers don't say whether a real film grows. No barrier in a layer has been checked against a measurement. Forty cases on layers were searched again, from another seed and with twice the effort. In r²SCAN+rVV10, 76 bound states moved by 0.06 eV on average (5% of the binding), and three were lower by 0.2 to 0.9 eV. 126 reactions' tops moved by 0.15 eV (13% of their mean distance from the gas's level): 12 were lower by 0.2 to 1.3 eV, and 14 higher by 0.2 to 1.0. So the fastest rate at 250 °C moved over a hundredfold on 17 of 75 faces. Both searches share their potentials and their rules for sites, and can miss the same path. These are calculated steps on ideal slabs, and no forecast of whether or where a film grows, even where the methods agree. A rule that we built on such steps called 22 of 50 published cases of selective deposition rightly (44%), where always saying “no selectivity” gets 25."], "members": [{"member": "a disordered RuO₂ layer on Ru(0001), with 3.8 OH per nm² (a model of ruthenium's native oxide)", "note": "The full layer's own pose binds less well without the missing molecule.", "r²SCAN+rVV10": -2.73, "rev-vdW-DF2": -2.31, "optB88-vdW": -2.56}, {"member": "amorphous MoO₃ with 4.1 OH per nm² (a model of molybdenum's native oxide)", "note": "The full layer's own pose binds less well without the missing molecule.", "r²SCAN+rVV10": -1.78, "rev-vdW-DF2": -1.53, "optB88-vdW": -1.76, "HSE06-D3(BJ)": -1.68}, {"member": "bare C54-TiSi₂(001)", "r²SCAN+rVV10": -2.08, "rev-vdW-DF2": -2.0, "optB88-vdW": -2.07}, {"member": "bare Cu(111)", "note": "It binds more strongly beyond a barrier to its entry.", "r²SCAN+rVV10": -0.73, "rev-vdW-DF2": -0.6, "optB88-vdW": -0.83}, {"member": "bare Mo(110)", "r²SCAN+rVV10": -1.49, "rev-vdW-DF2": -1.19, "optB88-vdW": -1.33}, {"member": "bare Pt(111)", "note": "It binds more strongly beyond a barrier to its entry.", "r²SCAN+rVV10": -0.92, "rev-vdW-DF2": -0.69, "optB88-vdW": -0.92}, {"member": "bare Ru(0001)", "r²SCAN+rVV10": -0.33, "rev-vdW-DF2": -0.28, "optB88-vdW": -0.43}, {"member": "bare W(110)", "r²SCAN+rVV10": -2.24, "rev-vdW-DF2": -1.9, "optB88-vdW": -2.07}, {"member": "bare cubic TaN(100), distorted", "note": "Our TaN(100) has only three planes, which may be too few. ", "r²SCAN+rVV10": -2.2, "rev-vdW-DF2": -1.75, "optB88-vdW": -1.96}]}, {"quantity": "the energy of the fastest reaction's top on the layer with one molecule missing, from the reactants, in eV", "methods_and_checks": ["Plane-wave PAW DFT on slabs in the DFT code. Learned potentials proposed the structures, r²SCAN+rVV10 converged them, and any other method is a single point on those. Energies have no zero-point terms. Each member has the fastest of its searched reactions, by transition-state theory at 250 °C and 10 Pa, so the sort can change along the series. A product can fall back until its by-product leaves, or until a further step uses it up, which is assumed to take a second. An H atom that splits off an arriving molecule on a metal is assumed not to return. The layer is one packing in a small periodic cell, on an ideal slab, and a missing molecule repeats in every cell. A real layer has a range of gaps, and boundaries and dirt, and can spread aside to make room. A co-reactant can also change it, as by hydrolysing a silane's remaining ligands. So these numbers don't say whether a real film grows. No barrier in a layer has been checked against a measurement. Forty cases on layers were searched again, from another seed and with twice the effort. In r²SCAN+rVV10, 76 bound states moved by 0.06 eV on average (5% of the binding), and three were lower by 0.2 to 0.9 eV. 126 reactions' tops moved by 0.15 eV (13% of their mean distance from the gas's level): 12 were lower by 0.2 to 1.3 eV, and 14 higher by 0.2 to 1.0. So the fastest rate at 250 °C moved over a hundredfold on 17 of 75 faces. Both searches share their potentials and their rules for sites, and can miss the same path. These are calculated steps on ideal slabs, and no forecast of whether or where a film grows, even where the methods agree. A rule that we built on such steps called 22 of 50 published cases of selective deposition rightly (44%), where always saying “no selectivity” gets 25."], "members": [{"member": "a disordered RuO₂ layer on Ru(0001), with 3.8 OH per nm² (a model of ruthenium's native oxide)", "note": "No further reaction was searched, since in the learned potential the precursor reacts freely with the face itself. The products of scission of its Hf–Cl bond didn't keep their bonds as DFT relaxed them."}, {"member": "amorphous MoO₃ with 4.1 OH per nm² (a model of molybdenum's native oxide)", "note": "O–H* + HfCl₄ → O–HfCl₃* + HCl. Its top is a constrained structure, and no saddle.", "r²SCAN+rVV10": -1.03, "rev-vdW-DF2": -0.7, "optB88-vdW": -0.94, "HSE06-D3(BJ)": -0.99}, {"member": "bare C54-TiSi₂(001)", "note": "HfCl₄ → HfCl₃* + Cl*.", "r²SCAN+rVV10": -0.41, "rev-vdW-DF2": -0.33, "optB88-vdW": -0.46}, {"member": "bare Cu(111)", "note": "HfCl₄ → HfCl₃* + Cl*. Its top is a constrained structure, and no saddle. Somewhere on its path inhibitors have moved across the face, with no barrier calculated for that.", "r²SCAN+rVV10": -0.63, "rev-vdW-DF2": -0.44, "optB88-vdW": -0.69}, {"member": "bare Mo(110)", "note": "HfCl₄ → HfCl₃* + Cl*. Somewhere on its path inhibitors have moved across the face, with no barrier calculated for that.", "r²SCAN+rVV10": -0.85, "rev-vdW-DF2": -0.62, "optB88-vdW": -0.8}, {"member": "bare Pt(111)", "note": "HfCl₄ → HfCl₃* + Cl*. Its top is a constrained structure, and no saddle. Somewhere on its path inhibitors have moved across the face, with no barrier calculated for that.", "r²SCAN+rVV10": -0.6, "rev-vdW-DF2": -0.29, "optB88-vdW": -0.45}, {"member": "bare W(110)", "note": "HfCl₄ → HfCl₃* + Cl*. Somewhere on its path inhibitors have moved across the face, with no barrier calculated for that.", "r²SCAN+rVV10": -1.12, "rev-vdW-DF2": -0.73, "optB88-vdW": -0.65}, {"member": "bare cubic TaN(100), distorted", "note": "The products of scission of its Hf–Cl bond didn't keep their bonds as DFT relaxed them. The products of an attack at the N that anchors the inhibitor, with a ligand going to the face's Ta didn't keep their bonds as DFT relaxed them. Our TaN(100) has only three planes, which may be too few. "}]}]}